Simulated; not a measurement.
{"material": "P-6m2 TaN(10-11) on Pbam Bi₂Al₄O₉(010)", "family": "metals on semiconductors and insulators", "design": {"substrate": "Bi2Al4O9", "film": "TaN P-6m2", "fit": 1}, "method": "One abrupt interface between two stoichiometric slabs in vacuum, at 0 K, with the film strained to the substrate. Indices are on the axes of each space group's standard setting. Each crystal was relaxed beforehand in r²SCAN+rVV10 in VASP. The learned potential PET-MAD ranked its faces and endings, and with D3 chose the arrangement, and but for magnetic metals and some other magnets set the film's thinning and inner displacements and each slab's far face, which DFT holds as they are. r²SCAN+rVV10 in our DFT code (PAW, 480 eV, dipole correction) relaxed up to 6 Å on each side of the interface, and the same atoms of each slab alone, for up to three pairs of endings. The values are those of the pair with the highest work of separation less the cost of its two cuts, which is the potential's less what the bare slabs gain in DFT. Band edges are those of the unstrained bulk crystals in HSE06, plus any spin–orbit shift from r²SCAN in VASP, lined up by the atoms' potentials in each slab's middle, and followed to the interface along any field there.", "check_against_measurements": {"summary": "The barriers were compared with published measurements on 249 pairs, whatever face was measured and with a pair's two barriers related by its measured gap, and were 0.45 eV off for electrons and 0.53 for holes (root mean square), with the largest misses on wide gaps. Their differences between two substrates under one metal beat predicting none, though for electrons only narrowly without the gaps of over 5 eV, but those between two metals on one substrate didn't: they were 0.44 eV off against 0.38, though 70% of those measured at 0.2 eV or more had the right sign. The works were compared with those of 62 pairs, mostly from liquid drops on ceramics or glass and then raised by 28% (the median by which the solid metals' calculated surface energies exceed their liquids' measured surface tensions), and were 0.76 J/m² too high on average, most of all on nitrides, SiC and diamond, and their differences were worse than predicting none (1.04 against 0.54 J/m²). The dipole is unchecked. Where two metals' barriers were calculated to differ by 0.65 eV or more, the measured difference was typically a third of that, so a ranking of metals is the calculation's, and may not hold in real contacts. The 25 electron barriers that were calculated at 0.6 eV or less, with 1.5 eV or more for holes, were 0.5 eV too low on average. About a fifth of the library was added after this comparison: most of its magnets, ordered alloys and semimetals, every crystal of over 24 atoms, and those with Pr, Nd or a noble gas. Eleven electron barriers with those metals, seven of them Cr's, were then 0.77 eV off, or 0.43 without Cr on BN, which was 2.2 eV too low. Three more were stopped unfinished.", "properties": {"electron barrier": {"bar": "missed, with an error in a change of substrate of 0.63 eV, against a bar of 0.40 and 1.31 for predicting no change", "least_change_taken_as_resolved": "0.65 eV"}, "hole barrier": {"bar": "missed, with an error in a change of substrate of 0.80 eV, against a bar of 0.40 and 1.71 for predicting no change", "least_change_taken_as_resolved": "0.8 eV"}}, "failed": {"a barrier's change between two metals on one substrate": "an error of 0.44 eV, against a bar of 0.40 and 0.38 for predicting no change", "work of separation": "an error in a change of 1.04 J/m², against a bar of 0.45 and 0.54 for predicting no change"}}, "known_limit": "Against measurements of liquid metals on crystals with a gap, this method's works of separation did worse than predicting no change. They are those of ideal, clean faces, and can be many times the measured ones, above all on diamond, SiC and nitrides.", "warnings": ["Only those faces of Bi₂Al₄O₉ that have small cells were tried, so it may have one of lower energy.", "Nothing tests how far the two crystals would react in time, or whether this interface could be grown. Other faces, endings or oxygen contents can give very different values."], "caution": "Some of these results are doubtful; see the notes after them.", "substrate": {"formula": "Bi2Al4O9", "space_group": "Pbam", "lattice_lengths_A": [7.695, 8.102, 5.677], "face": "(010)", "cells_in_the_ending": 1, "outer_planes_before_relaxing": "Bi, O₂ at 0.3 Å, Al at 1.4 Å, O₂ at 2.1 Å", "on_the_relaxed_bare_face": "each element's outermost atom lies at a depth of 0.0 Å for Bi, 0.3 Å for O and 1.5 Å for Al", "hse06_gap_eV": 3.86, "r2scan_rvv10_gap_without_spin_orbit_coupling_eV": 3.17, "spin_orbit_coupling_included": true, "bare_ionisation_energy_eV": 6.43, "bare_electron_affinity_eV": 2.57}, "film": {"formula": "TaN", "space_group": "P-6m2", "lattice_lengths_A": [2.931, 2.931, 2.881], "face": "(10-11)", "cells_in_the_ending": 1, "outer_planes_before_relaxing": "Ta, N at 0.3 Å, Ta at 1.9 Å, N at 2.2 Å", "on_the_relaxed_bare_face": "each element's outermost atom lies at a depth of 0.0 Å for Ta and 0.4 Å for N", "note": "The lattice lengths are the unstrained crystal's, and the bare levels the strained film's.", "bare_work_function_eV": 4.55}, "fit": "4 cells of TaN(10-11) on 1 of Bi₂Al₄O₉(010), with [1-210] along [001], in 43.7 Å² and 131 atoms; the film is strained by +0.2% and −3.1% in the plane and +0.8% along its normal", "values": {"electron_barrier_eV": 1.11, "hole_barrier_eV": 2.75, "work_of_separation_J_per_m2": 3.05, "shortest_distance_across_A": 2.03, "interface_dipole_eV": 0.87}, "standard_errors": {}, "definitions": {"electron_barrier_eV": "The substrate's conduction edge less the Fermi level.", "hole_barrier_eV": "The Fermi level less the substrate's valence edge.", "work_of_separation_J_per_m2": "The energy to part the interface into two relaxed slabs, with the film still strained.", "shortest_distance_across_A": "The shortest distance between an atom of the substrate and one of the film.", "interface_dipole_eV": "How far joining raises the film's levels against the substrate's, from where a common vacuum level puts them."}, "search": ["the learned potential PET-MAD, with D3's dispersion, relaxed 32 placings, and has a work of separation of 2.76 J/m² for this one", "Bi₂Al₄O₉ ends, before relaxing and in one cell of its face, in Bi, O₂ at 0.3 Å, Al at 1.4 Å, O₂ at 2.1 Å", "TaN ends, before relaxing and in one cell of its face, in Ta, N at 0.3 Å, Ta at 1.9 Å, N at 2.2 Å"], "other_endings": [], "bonding": "shortest distance across 2.03 Å (Ta–O, the film's atom first); contacts within 1.17 times their covalent radii and 0.7 Å of both atoms' shortest: Ta–O 9.2 per nm² at 2.03–2.11 Å, Ta–Bi 4.6 per nm² at 2.96–2.99 Å", "structure": {"cell_A": [[5.677, 0.0, 0.0], [0.0, 7.695, 0.0], [0.0, 0.0, 48.0]], "symbols": "Bi O O Al O O Al Al O O O Al Bi O O O O Bi Al O O Al Al O O O Al Bi O O O O Bi Al O O Al Al O O O Al Bi O O O O Bi Al O O Al Al O O O Al Bi O O O O Bi Al O O Al Al O O O Al O O Bi N Ta N Ta N Ta N Ta N Ta N Ta N Ta N Ta N Ta N Ta N Ta N Ta N Ta N Ta N Ta N Ta N Ta N Ta N Ta N Ta N Ta N Ta N Ta N Ta N Ta N Ta N Ta N Ta", "substrate_atoms": 75, "positions_from_the_learned_potential_A": [[5.57, 1.95, 6.7], [1.67, 2.85, 6.95], [4.44, 3.17, 7.87], [2.82, 2.62, 8.23], [2.89, 0.83, 8.52], [0.07, 0.73, 8.46], [4.26, 7.64, 9.39], [1.49, 7.62, 9.39], [2.35, 3.44, 9.7], [0.03, 6.53, 9.85], [2.86, 6.43, 9.76], [2.77, 4.88, 10.6], [0.13, 2.69, 10.59], [1.45, 0.92, 10.94], [4.27, 0.93, 10.93], [4.23, 4.78, 11.63], [1.39, 4.86, 11.72], [5.62, 6.42, 11.99], [2.87, 1.15, 12.02], [2.83, 2.78, 12.64], [0.0, 2.75, 12.78], [1.48, 3.85, 13.33], [4.2, 3.85, 13.33], [2.84, 0.0, 13.33], [0.0, 4.95, 13.89], [2.84, 4.91, 14.04], [2.84, 6.55, 14.64], [0.0, 1.28, 14.67], [1.42, 2.87, 15.0], [4.26, 2.87, 15.0], [4.26, 6.72, 15.71], [1.42, 6.72, 15.71], [0.0, 5.13, 16.04], [2.84, 2.7, 16.07], [2.84, 1.06, 16.68], [0.0, 1.1, 16.83], [4.2, 0.0, 17.38], [1.48, 0.0, 17.38], [2.84, 3.85, 17.38], [0.0, 6.59, 17.94], [2.84, 6.64, 18.09], [2.84, 4.99, 18.69], [0.0, 2.56, 18.72], [1.42, 0.97, 19.05], [4.26, 0.97, 19.05], [4.26, 4.82, 19.76], [1.42, 4.82, 19.76], [0.0, 6.41, 20.1], [2.84, 1.14, 20.12], [2.84, 2.79, 20.73], [0.0, 2.75, 20.88], [1.48, 3.85, 21.43], [4.2, 3.85, 21.43], [2.84, 0.0, 21.43], [0.0, 4.92, 22.04], [2.84, 4.9, 22.11], [2.84, 6.52, 22.72], [0.0, 1.29, 22.7], [1.43, 2.89, 23.12], [4.25, 2.89, 23.12], [4.25, 6.64, 23.82], [1.43, 6.64, 23.82], [5.67, 4.99, 24.15], [2.84, 2.75, 24.23], [2.84, 1.11, 24.92], [0.0, 1.1, 24.78], [4.23, 7.64, 25.36], [1.45, 7.64, 25.36], [2.85, 4.03, 25.41], [0.0, 7.03, 26.32], [2.84, 6.75, 26.24], [2.84, 5.08, 26.78], [4.14, 4.78, 28.05], [1.54, 4.78, 28.05], [0.0, 1.64, 27.41], [1.42, 5.4, 41.3], [2.84, 6.93, 41.06], [1.42, 7.49, 39.47], [1.42, 5.3, 39.17], [2.84, 5.81, 37.54], [1.42, 7.44, 37.26], [2.84, 0.25, 35.66], [2.84, 5.75, 35.34], [1.42, 6.24, 33.76], [2.84, 0.19, 33.43], [2.84, 4.53, 31.85], [1.42, 6.17, 31.49], [2.84, 6.69, 29.98], [4.24, 0.63, 29.63], [0.0, 1.56, 41.3], [1.43, 3.09, 41.06], [0.0, 3.64, 39.47], [0.0, 1.45, 39.17], [1.42, 1.96, 37.54], [0.0, 3.59, 37.26], [1.42, 4.1, 35.66], [1.42, 1.9, 35.34], [0.0, 2.4, 33.76], [1.42, 4.05, 33.44], [1.41, 0.68, 31.84], [0.0, 2.36, 31.51], [1.42, 2.85, 30.0], [2.84, 4.45, 29.59], [4.26, 5.4, 41.3], [0.01, 6.93, 41.06], [4.26, 7.49, 39.47], [4.26, 5.3, 39.17], [0.0, 5.81, 37.54], [4.26, 7.44, 37.26], [0.0, 0.25, 35.66], [0.0, 5.75, 35.34], [4.26, 6.24, 33.76], [0.0, 0.2, 33.43], [0.0, 4.53, 31.83], [4.26, 6.17, 31.49], [0.0, 6.65, 29.96], [1.44, 0.63, 29.63], [2.84, 1.56, 41.3], [4.26, 3.09, 41.06], [2.84, 3.64, 39.47], [2.84, 1.45, 39.17], [4.26, 1.96, 37.54], [2.84, 3.59, 37.26], [4.26, 4.1, 35.66], [4.26, 1.9, 35.34], [2.84, 2.4, 33.77], [4.26, 4.05, 33.44], [4.27, 0.68, 31.84], [2.84, 2.34, 31.52], [4.27, 2.84, 30.0], [0.01, 4.49, 29.46]], "relaxed_positions_A": [[5.57, 1.95, 6.7], [1.67, 2.85, 6.95], [4.44, 3.17, 7.87], [2.82, 2.62, 8.23], [2.89, 0.83, 8.52], [0.07, 0.73, 8.46], [4.26, 7.64, 9.39], [1.49, 7.62, 9.39], [2.35, 3.44, 9.7], [0.03, 6.53, 9.85], [2.86, 6.43, 9.76], [2.77, 4.88, 10.6], [0.13, 2.69, 10.59], [1.45, 0.92, 10.94], [4.27, 0.93, 10.93], [4.23, 4.78, 11.63], [1.39, 4.86, 11.72], [5.62, 6.42, 11.99], [2.87, 1.15, 12.02], [2.83, 2.78, 12.64], [0.0, 2.75, 12.78], [1.48, 3.85, 13.33], [4.2, 3.85, 13.33], [2.84, 0.0, 13.33], [0.0, 4.95, 13.89], [2.84, 4.91, 14.04], [2.84, 6.55, 14.64], [0.0, 1.28, 14.67], [1.42, 2.87, 15.0], [4.26, 2.87, 15.0], [4.26, 6.72, 15.71], [1.42, 6.72, 15.71], [0.0, 5.13, 16.04], [2.84, 2.7, 16.07], [2.84, 1.06, 16.68], [0.0, 1.1, 16.83], [4.2, 0.0, 17.38], [1.48, 0.0, 17.38], [2.84, 3.85, 17.38], [0.0, 6.59, 17.94], [2.84, 6.64, 18.09], [2.84, 4.99, 18.69], [0.0, 2.56, 18.72], [1.42, 0.97, 19.05], [4.26, 0.97, 19.05], [4.26, 4.82, 19.76], [1.42, 4.82, 19.76], [0.0, 6.41, 20.1], [2.84, 1.14, 20.12], [2.84, 2.79, 20.73], [0.0, 2.75, 20.88], [1.48, 3.85, 21.43], [4.2, 3.85, 21.43], [2.84, 0.0, 21.43], [-0.0, 4.94, 22.01], [2.84, 4.89, 22.12], [2.84, 6.52, 22.7], [-0.0, 1.33, 22.78], [1.43, 2.86, 23.11], [4.24, 2.86, 23.11], [4.24, 6.72, 23.78], [1.44, 6.72, 23.78], [5.68, 5.11, 24.23], [2.84, 2.75, 24.22], [2.84, 1.12, 24.93], [-0.0, 1.13, 25.01], [4.23, 7.62, 25.38], [1.44, 7.62, 25.38], [2.84, 4.09, 25.33], [-0.0, 6.62, 25.99], [2.84, 6.8, 26.26], [2.84, 5.12, 26.71], [4.14, 4.86, 27.94], [1.55, 4.86, 27.95], [-0.03, 2.13, 27.22], [1.43, 5.48, 41.17], [2.85, 7.01, 40.93], [1.43, 7.57, 39.33], [1.43, 5.37, 39.04], [2.85, 5.89, 37.41], [1.43, 7.52, 37.12], [2.85, 0.33, 35.53], [2.85, 5.83, 35.21], [1.43, 6.33, 33.6], [2.85, 0.28, 33.29], [2.85, 4.64, 31.69], [1.43, 6.29, 31.35], [2.85, 6.78, 29.82], [4.28, 0.74, 29.45], [0.01, 1.64, 41.17], [1.43, 3.16, 40.93], [0.01, 3.72, 39.33], [0.01, 1.53, 39.04], [1.43, 2.04, 37.41], [0.01, 3.67, 37.12], [1.43, 4.18, 35.53], [1.43, 1.98, 35.21], [0.01, 2.49, 33.6], [1.43, 4.14, 33.29], [1.43, 0.78, 31.67], [0.01, 2.45, 31.38], [1.41, 2.92, 29.86], [2.85, 4.56, 29.48], [4.26, 5.48, 41.17], [0.01, 7.01, 40.93], [4.27, 7.57, 39.33], [4.27, 5.37, 39.04], [0.01, 5.89, 37.41], [4.27, 7.52, 37.12], [0.01, 0.33, 35.53], [0.01, 5.83, 35.21], [4.27, 6.33, 33.6], [0.01, 0.28, 33.29], [0.01, 4.64, 31.66], [4.27, 6.28, 31.35], [0.01, 6.79, 29.8], [1.42, 0.75, 29.45], [2.85, 1.64, 41.17], [4.27, 3.16, 40.93], [2.85, 3.72, 39.33], [2.85, 1.53, 39.04], [4.27, 2.04, 37.41], [2.85, 3.67, 37.12], [4.27, 4.18, 35.53], [4.27, 1.98, 35.21], [2.85, 2.49, 33.61], [4.27, 4.14, 33.29], [4.27, 0.78, 31.67], [2.85, 2.44, 31.38], [4.28, 2.92, 29.86], [0.01, 4.59, 29.36]], "largest_force_eV_per_A": 0.06}, "notes_on_the_results": {"warnings": ["The joined cell has rearranged, moving an atom of Bi in Bi₂Al₄O₉ by 3.5 Å, and another search could end elsewhere.", "The crystals have begun to react or mix, and the values include that. These atoms have lost at least half of their shortest bonds to their own crystal, and are bonded to the other: 1 Bi of Bi₂Al₄O₉ (from O to Ta)."]}, "run_times": ["structure search with the learned potential PET-MAD and D3 (131 atoms): 361 s on 16 vCPUs (AMD EPYC).", "r²SCAN+rVV10 potentials and edges of a bulk crystal in our DFT code (30 atoms): 7 s on 16 vCPUs (AMD EPYC).", "HSE06 band edges of a bulk crystal in our DFT code (30 atoms): 16 s on 60 vCPUs (AMD EPYC).", "r²SCAN+rVV10 relaxation of a slab in our DFT code, 3 runs (56 to 131 atoms): 52 to 649 s each on 16 vCPUs (AMD EPYC, Intel Xeon).", "r²SCAN+rVV10 single point of a slab in our DFT code, 3 runs (56 to 131 atoms): 47 to 246 s each on 16 vCPUs (AMD EPYC, Intel Xeon)."]}